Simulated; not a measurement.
{"material": "Pmc2₁ AlGaN₂(010) [wurtzite (10-10)] on R3m InSe(0001)", "family": "junctions of semiconductors and insulators", "design": {"substrate": "InSe R3m", "film": "AlGaN2", "fit": 1}, "method": "One abrupt interface between two stoichiometric slabs in vacuum, at 0 K, with the film strained to the substrate. Indices are on the axes of each space group's standard setting. Each crystal was relaxed beforehand in r²SCAN+rVV10 in VASP. The learned potential PET-MAD ranked its faces and endings, and with D3 chose the arrangement, and but for magnetic metals and some other magnets set the film's thinning and inner displacements and each slab's far face, which DFT holds as they are. r²SCAN+rVV10 in our DFT code (PAW, 480 eV, dipole correction) relaxed up to 6 Å on each side of the interface, and the same atoms of each slab alone, for up to three pairs of endings. The values are those of the pair with the highest work of separation less the cost of its two cuts, which is the potential's less what the bare slabs gain in DFT. Band edges are those of the unstrained bulk crystals in HSE06, plus any spin–orbit shift from r²SCAN in VASP, lined up by the atoms' potentials in each slab's middle, and followed to the interface along any field there.", "check_against_measurements": {"summary": "The valence offsets were compared with published measurements on 103 pairs, whatever face was measured, and the conduction offsets on 40, many of them derived from measured gaps. They were 0.91 and 0.93 eV off (root mean square). Half of the valence offsets were within 0.38 eV, but 19 missed by over 1 eV, and the worst by 3.9 eV. Sorted afterwards, those with a face that is said to be made neutral by a partly filled plane, or with a warning of a field, did no better than predicting no change, and those with a gap of over 6 eV were about 1.2 eV off. The work and the dipole are unchecked. About a fifth of the library was added after this comparison: most of its magnets, ordered alloys and semimetals, every crystal of over 24 atoms, and those with Pr, Nd or a noble gas.", "properties": {"valence offset": {"bar": "missed, with a mean error in a change of 0.92 eV, against a bar of 0.35 and 1.76 for predicting no change", "least_change_taken_as_resolved": "0.95 eV"}, "conduction offset": {"bar": "missed, with a mean error in a change of 0.70 eV, against a bar of 0.35 and 1.42 for predicting no change", "least_change_taken_as_resolved": "0.95 eV"}}}, "known_limit": "Our DFT code often warns that a k-mesh, which is shifted off Γ, lacks the crystal's symmetry. For 107 bulk crystals with that warning, the HSE06 gaps were within 0.1 eV of VASP's. Its effect on the slabs is untested.", "warnings": ["Under this face, AlGaN₂'s ordered cell has planes with unlike shares of Ga and Al, where a random alloy's are alike. So its bare levels and the values belong to this ordering and ending, and needn't be the alloy's.", "AlGaN₂ is a small ordered cell, which stands for a crystal whose mixed atoms are usually disordered. Its gap and band edges may differ from a random one's by a few tenths of an eV.", "Nothing tests how far the two crystals would react in time, or whether this interface could be grown. Other faces, endings or oxygen contents can give very different values."], "substrate": {"formula": "InSe", "space_group": "R3m", "lattice_lengths_A": [4.022, 4.022, 25.297], "face": "(0001)", "cells_in_the_ending": 1, "outer_planes_before_relaxing": "Se, In at 1.3 Å", "on_the_relaxed_bare_face": "each element's outermost atom lies at a depth of 0.0 Å for Se and 1.3 Å for In", "hse06_gap_eV": 1.12, "r2scan_rvv10_gap_without_spin_orbit_coupling_eV": 0.8, "spin_orbit_coupling_included": true, "bare_ionisation_energy_eV": 5.68, "bare_electron_affinity_eV": 4.55}, "film": {"formula": "AlGaN2", "space_group": "Pmc2_1", "lattice_lengths_A": [3.141, 5.435, 5.088], "face": "(010)", "cells_in_the_ending": 1, "outer_planes_before_relaxing": "GaN, AlN at 0.9 Å, AlN at 2.7 Å", "on_the_relaxed_bare_face": "each element's outermost atom lies at a depth of 0.0 Å for N, 0.2 Å for Ga and 0.7 Å for Al", "note": "The lattice lengths are the unstrained crystal's, and the bare levels the strained film's.", "hse06_gap_eV": 4.39, "r2scan_rvv10_gap_without_spin_orbit_coupling_eV": 3.55, "spin_orbit_coupling_included": true, "bare_ionisation_energy_eV": 6.92, "bare_electron_affinity_eV": 2.53}, "fit": "6 cells of AlGaN₂(010) on 7 of InSe(0001), with [301] along [41-50], in 98.1 Å² and 276 atoms; the film is strained by +4.6% and −2.2% in the plane and −0.2% along its normal", "values": {"valence_offset_eV": -0.89, "conduction_offset_eV": 2.38, "work_of_separation_J_per_m2": 0.37, "shortest_distance_across_A": 2.9, "interface_dipole_eV": 0.35, "alignment": "straddling (type I), with the lower conduction edge in InSe and the higher valence edge in InSe"}, "standard_errors": {}, "definitions": {"valence_offset_eV": "The film's valence edge less the substrate's.", "conduction_offset_eV": "The film's conduction edge less the substrate's.", "work_of_separation_J_per_m2": "The energy to part the interface into two relaxed slabs, with the film still strained.", "shortest_distance_across_A": "The shortest distance between an atom of the substrate and one of the film.", "interface_dipole_eV": "How far joining raises the film's levels against the substrate's, from where a common vacuum level puts them."}, "search": ["the learned potential PET-MAD, with D3's dispersion, relaxed 32 placings, and has a work of separation of 0.38 J/m² for this one", "InSe ends, before relaxing and in one cell of its face, in Se, In at 1.3 Å", "AlGaN₂ ends, before relaxing and in one cell of its face, in GaN, AlN at 0.9 Å, AlN at 2.7 Å", "AlGaN₂'s indices are on its ordered cell's axes, and its (010) is the (10-10) face of its parent wurtzite"], "other_endings": [], "bonding": "shortest distance across 2.90 Å (Ga–Se, the film's atom first); contacts within 1.17 times their covalent radii and 0.7 Å of both atoms' shortest: none", "structure": {"cell_A": [[-2.011, 10.449, 0.0], [-8.044, -6.966, 0.0], [0.0, 0.0, 60.48]], "symbols": "Se In In Se Se In In Se Se In In Se Se In In Se Se In In Se Se In In Se Se In In Se Se In In Se Se In In Se Se In In Se Se In In Se Se In In Se Se In In Se Se In In Se Se In In Se Se In In Se Se In In Se Se In In Se Se In In Se Se In In Se Se In In Se Ga N Al N N Al N Ga Ga N Al N N Al N Ga Ga N Al N N Al N Ga Ga N Al N N Al N Ga Ga N Al N N Al N Ga Ga N Al N N Al N Ga Ga N Al N N Al N Ga Ga N Al N N Al N Ga Ga N Al N N Al N Ga Ga N Al N N Al N Ga Ga N Al N N Al N Ga Ga N Al N N Al N Ga Ga N Al N N Al N Ga Ga N Al N N Al N Ga Ga N Al N N Al N Ga Ga N Al N N Al N Ga Ga N Al N N Al N Ga Ga N Al N N Al N Ga Ga N Al N N Al N Ga Ga N Al N N Al N Ga Ga N Al N N Al N Ga Ga N Al N N Al N Ga Ga N Al N N Al N Ga Ga N Al N N Al N Ga", "substrate_atoms": 84, "positions_from_the_learned_potential_A": [[-4.02, 0.01, 7.88], [-6.03, -1.15, 9.16], [-6.03, -1.16, 11.95], [-4.02, 6.97, 13.22], [-6.03, -1.16, 16.33], [-4.02, -2.32, 17.6], [-4.02, -2.32, 20.38], [-6.03, -1.16, 21.65], [-4.02, -2.32, 24.76], [-6.04, -3.48, 26.01], [-8.01, 0.0, 28.86], [-4.02, -2.34, 30.01], [-6.03, 3.49, 7.88], [-8.04, 2.33, 9.16], [-8.04, 2.32, 11.95], [-4.02, 0.0, 13.22], [-8.04, 2.32, 16.33], [-6.03, 1.16, 17.6], [-6.03, 1.16, 20.38], [-8.04, 2.32, 21.65], [-6.03, 1.16, 24.76], [-8.05, 0.0, 26.04], [-10.03, 3.48, 28.9], [-6.0, 1.2, 30.06], [-2.01, 3.49, 7.88], [-4.02, 2.33, 9.16], [-4.02, 2.32, 11.95], [-0.0, 0.0, 13.22], [-4.02, 2.32, 16.33], [-2.01, 1.16, 17.6], [-2.01, 1.16, 20.38], [-4.02, 2.32, 21.65], [-2.01, 1.16, 24.76], [-4.02, 0.0, 26.0], [-6.07, 3.47, 28.74], [-2.08, 1.07, 30.12], [-4.02, 6.97, 7.88], [-6.03, 5.81, 9.16], [-6.03, 5.81, 11.95], [-2.01, 3.48, 13.22], [-6.03, 5.81, 16.33], [-4.02, 4.64, 17.6], [-4.02, 4.64, 20.38], [-6.03, 5.81, 21.65], [-4.02, 4.64, 24.76], [-6.04, 3.49, 26.0], [-6.03, -3.51, 28.77], [-4.08, 4.6, 30.05], [-6.03, -3.48, 7.88], [-8.04, -4.64, 9.16], [-8.04, -4.64, 11.95], [-6.03, 3.48, 13.22], [-8.04, -4.64, 16.33], [-8.04, 4.64, 17.6], [-8.04, 4.64, 20.38], [-8.04, -4.64, 21.65], [-8.04, 4.64, 24.76], [-2.01, 10.45, 26.05], [-2.0, 3.47, 28.91], [-8.01, 4.67, 30.11], [-8.04, 0.01, 7.88], [-2.01, 5.81, 9.16], [-2.01, 5.81, 11.95], [-6.03, -3.48, 13.22], [-2.01, 5.81, 16.33], [-8.04, -2.32, 17.6], [-8.04, -2.32, 20.38], [-2.01, 5.81, 21.65], [-8.04, -2.32, 24.76], [-2.01, 3.48, 26.06], [-4.04, 6.93, 28.82], [-8.01, -2.32, 30.14], [-8.04, -6.96, 7.88], [-2.01, -1.15, 9.16], [-2.01, -1.16, 11.95], [-8.04, 0.0, 13.22], [-2.01, -1.16, 16.33], [-2.01, 8.13, 17.6], [-2.01, 8.13, 20.38], [-2.01, -1.16, 21.65], [-2.01, 8.13, 24.76], [-4.01, 6.96, 26.03], [-4.07, -0.03, 28.76], [-2.03, 8.1, 30.16], [-7.86, -4.54, 52.39], [-6.5, -3.36, 52.6], [-5.0, -4.1, 51.85], [-3.53, -2.83, 51.75], [-5.53, -4.56, 50.01], [-6.99, -5.82, 49.93], [-4.48, -1.62, 49.1], [-6.01, -2.94, 49.08], [-8.0, -4.67, 47.26], [-6.49, -3.35, 47.23], [-4.99, -4.08, 46.35], [-3.52, -2.82, 46.31], [-5.53, -4.56, 44.6], [-7.0, -5.83, 44.56], [-4.47, -1.61, 43.68], [-5.99, -2.93, 43.65], [-8.0, -4.67, 41.83], [-6.49, -3.35, 41.81], [-4.99, -4.08, 40.93], [-3.52, -2.82, 40.88], [-5.53, -4.56, 39.18], [-7.0, -5.83, 39.13], [-4.47, -1.61, 38.25], [-5.99, -2.93, 38.23], [-8.02, -4.68, 36.4], [-6.49, -3.36, 36.39], [-4.97, -4.08, 35.55], [-3.52, -2.82, 35.47], [-5.54, -4.58, 33.73], [-7.01, -5.86, 33.64], [-4.51, -1.62, 32.93], [-5.86, -2.81, 33.13], [-7.86, 3.58, 52.39], [-6.5, 4.76, 52.6], [-5.0, 4.03, 51.85], [-3.53, 5.3, 51.75], [-5.53, 3.57, 50.01], [-6.99, 2.31, 49.93], [-4.48, 6.51, 49.1], [-6.01, 5.19, 49.08], [-8.0, 3.46, 47.26], [-6.49, 4.78, 47.23], [-4.99, 4.04, 46.35], [-3.52, 5.31, 46.31], [-5.53, 3.57, 44.6], [-7.0, 2.3, 44.56], [-4.47, 6.52, 43.68], [-5.99, 5.2, 43.65], [-8.0, 3.46, 41.83], [-6.49, 4.78, 41.81], [-4.99, 4.04, 40.93], [-3.52, 5.31, 40.88], [-5.53, 3.57, 39.18], [-7.0, 2.3, 39.13], [-4.47, 6.52, 38.25], [-5.99, 5.2, 38.23], [-8.02, 3.45, 36.41], [-6.49, 4.77, 36.38], [-4.98, 4.05, 35.55], [-3.53, 5.31, 35.47], [-5.55, 3.55, 33.72], [-7.03, 2.28, 33.66], [-4.49, 6.51, 32.88], [-5.85, 5.32, 33.08], [-5.85, 1.26, 52.39], [-4.49, 2.44, 52.6], [-2.99, 1.71, 51.85], [-1.52, 2.98, 51.75], [-3.52, 1.25, 50.01], [-4.98, -0.01, 49.93], [-2.47, 4.19, 49.1], [-4.0, 2.87, 49.08], [-5.99, 1.14, 47.26], [-4.48, 2.46, 47.23], [-2.98, 1.72, 46.35], [-1.51, 2.99, 46.31], [-3.52, 1.24, 44.6], [-4.99, -0.02, 44.56], [-2.46, 4.2, 43.68], [-3.98, 2.88, 43.65], [-5.99, 1.14, 41.83], [-4.48, 2.46, 41.81], [-2.98, 1.72, 40.93], [-1.51, 2.99, 40.88], [-3.52, 1.24, 39.18], [-4.99, -0.02, 39.13], [-2.46, 4.2, 38.25], [-3.98, 2.88, 38.23], [-6.0, 1.13, 36.41], [-4.47, 2.45, 36.38], [-2.96, 1.72, 35.54], [-1.51, 2.99, 35.48], [-3.53, 1.23, 33.71], [-5.01, -0.03, 33.68], [-2.47, 4.18, 32.9], [-3.84, 3.0, 33.09], [-1.82, 4.75, 52.39], [-8.51, -1.04, 52.6], [-7.01, -1.78, 51.85], [-5.54, -0.51, 51.75], [-7.54, -2.24, 50.01], [-0.95, 3.47, 49.93], [-6.49, 0.7, 49.1], [-8.02, -0.61, 49.08], [-1.97, 4.62, 47.26], [-8.5, -1.03, 47.23], [-7.0, -1.76, 46.35], [-5.53, -0.5, 46.31], [-7.54, -2.24, 44.6], [-0.96, 3.46, 44.56], [-6.49, 0.71, 43.68], [-8.0, -0.6, 43.65], [-1.97, 4.62, 41.83], [-8.5, -1.03, 41.81], [-7.0, -1.76, 40.93], [-5.53, -0.5, 40.88], [-7.54, -2.24, 39.18], [-0.96, 3.46, 39.13], [-6.49, 0.71, 38.25], [-8.0, -0.6, 38.23], [-1.98, 4.61, 36.4], [-8.51, -1.03, 36.38], [-6.99, -1.75, 35.57], [-5.53, -0.49, 35.49], [-7.56, -2.26, 33.77], [-0.97, 3.44, 33.66], [-6.53, 0.67, 32.95], [-7.89, -0.52, 33.11], [-3.84, -1.06, 52.39], [-2.48, 0.12, 52.6], [-0.98, -0.62, 51.85], [-7.55, -6.31, 51.75], [-1.51, -1.08, 50.01], [-2.96, -2.34, 49.93], [-0.46, 1.87, 49.1], [-1.98, 0.55, 49.08], [-3.98, -1.18, 47.26], [-2.46, 0.13, 47.23], [-0.97, -0.6, 46.35], [-7.54, -6.3, 46.31], [-1.51, -1.08, 44.6], [-2.98, -2.34, 44.56], [-0.45, 1.88, 43.68], [-1.97, 0.56, 43.65], [-3.98, -1.18, 41.83], [-2.46, 0.13, 41.81], [-0.97, -0.6, 40.93], [-7.54, -6.3, 40.88], [-1.51, -1.08, 39.18], [-2.98, -2.34, 39.13], [-0.45, 1.88, 38.25], [-1.97, 0.56, 38.23], [-3.98, -1.19, 36.41], [-2.46, 0.12, 36.37], [-0.95, -0.59, 35.51], [-7.54, -6.3, 35.47], [-1.52, -1.08, 33.68], [-2.98, -2.35, 33.64], [-0.45, 1.87, 32.91], [-1.84, 0.68, 32.97], [-3.84, 7.07, 52.39], [-2.48, 8.25, 52.6], [-9.02, 0.54, 51.85], [-7.55, 1.82, 51.75], [-1.51, 7.05, 50.01], [-2.96, 5.79, 49.93], [-8.5, 3.03, 49.1], [-1.98, 8.67, 49.08], [-3.98, 6.94, 47.26], [-2.46, 8.26, 47.23], [-9.01, 0.56, 46.35], [-7.54, 1.82, 46.31], [-1.51, 7.05, 44.6], [-2.98, 5.78, 44.56], [-8.5, 3.04, 43.68], [-1.97, 8.69, 43.65], [-3.98, 6.94, 41.83], [-2.46, 8.26, 41.81], [-9.01, 0.56, 40.93], [-7.54, 1.82, 40.88], [-1.51, 7.05, 39.18], [-2.98, 5.78, 39.13], [-8.5, 3.04, 38.25], [-1.97, 8.69, 38.23], [-3.99, 6.94, 36.4], [-2.47, 8.26, 36.38], [-9.01, 0.58, 35.54], [-7.54, 1.83, 35.48], [-1.54, 7.04, 33.73], [-2.99, 5.77, 33.65], [-8.52, 3.0, 32.89], [-1.86, 8.77, 32.95]], "relaxed_positions_A": [[-4.02, 0.01, 7.88], [-6.03, -1.15, 9.16], [-6.03, -1.16, 11.95], [-4.02, 6.97, 13.22], [-6.03, -1.16, 16.33], [-4.02, -2.32, 17.6], [-4.02, -2.32, 20.38], [-6.03, -1.16, 21.65], [-4.02, -2.32, 24.76], [-6.04, -3.48, 26.01], [-8.01, 0.0, 28.84], [-4.03, -2.34, 30.02], [-6.03, 3.49, 7.88], [-8.04, 2.33, 9.16], [-8.04, 2.32, 11.95], [-4.02, 0.0, 13.22], [-8.04, 2.32, 16.33], [-6.03, 1.16, 17.6], [-6.03, 1.16, 20.38], [-8.04, 2.32, 21.65], [-6.03, 1.16, 24.76], [-8.05, 0.0, 26.03], [-10.02, 3.48, 28.88], [-6.0, 1.2, 30.04], [-2.01, 3.49, 7.88], [-4.02, 2.33, 9.16], [-4.02, 2.32, 11.95], [0.0, 0.0, 13.22], [-4.02, 2.32, 16.33], [-2.01, 1.16, 17.6], [-2.01, 1.16, 20.38], [-4.02, 2.32, 21.65], [-2.01, 1.16, 24.76], [-4.02, -0.0, 26.0], [-6.06, 3.48, 28.73], [-2.07, 1.08, 30.1], [-4.02, 6.97, 7.88], [-6.03, 5.81, 9.16], [-6.03, 5.81, 11.95], [-2.01, 3.48, 13.22], [-6.03, 5.81, 16.33], [-4.02, 4.64, 17.6], [-4.02, 4.64, 20.38], [-6.03, 5.81, 21.65], [-4.02, 4.64, 24.76], [-6.04, 3.49, 25.99], [-6.03, -3.5, 28.77], [-4.08, 4.61, 30.05], [-6.03, -3.48, 7.88], [-8.04, -4.64, 9.16], [-8.04, -4.64, 11.95], [-6.03, 3.48, 13.22], [-8.04, -4.64, 16.33], [-8.04, 4.64, 17.6], [-8.04, 4.64, 20.38], [-8.04, -4.64, 21.65], [-8.04, 4.64, 24.76], [-2.01, 10.45, 26.05], [-2.01, 3.47, 28.9], [-8.01, 4.67, 30.11], [-8.04, 0.01, 7.88], [-2.01, 5.81, 9.16], [-2.01, 5.81, 11.95], [-6.03, -3.48, 13.22], [-2.01, 5.81, 16.33], [-8.04, -2.32, 17.6], [-8.04, -2.32, 20.38], [-2.01, 5.81, 21.65], [-8.04, -2.32, 24.76], [-2.01, 3.48, 26.06], [-4.05, 6.94, 28.81], [-8.01, -2.31, 30.13], [-8.04, -6.96, 7.88], [-2.01, -1.15, 9.16], [-2.01, -1.16, 11.95], [-8.04, 0.0, 13.22], [-2.01, -1.16, 16.33], [-2.01, 8.13, 17.6], [-2.01, 8.13, 20.38], [-2.01, -1.16, 21.65], [-2.01, 8.13, 24.76], [-4.01, 6.96, 26.02], [-4.07, -0.03, 28.75], [-2.03, 8.1, 30.15], [-7.85, -4.54, 52.4], [-6.49, -3.36, 52.61], [-5.0, -4.09, 51.85], [-3.53, -2.82, 51.76], [-5.53, -4.55, 50.02], [-6.98, -5.81, 49.94], [-4.47, -1.61, 49.11], [-6.0, -2.93, 49.09], [-8.0, -4.66, 47.26], [-6.48, -3.34, 47.24], [-4.98, -4.08, 46.36], [-3.51, -2.81, 46.31], [-5.52, -4.56, 44.61], [-6.99, -5.82, 44.57], [-4.47, -1.6, 43.68], [-5.98, -2.92, 43.66], [-8.0, -4.66, 41.84], [-6.48, -3.34, 41.82], [-4.98, -4.08, 40.93], [-3.51, -2.81, 40.89], [-5.52, -4.56, 39.18], [-6.99, -5.82, 39.14], [-4.47, -1.6, 38.26], [-5.98, -2.92, 38.23], [-8.01, -4.68, 36.41], [-6.48, -3.35, 36.4], [-4.97, -4.08, 35.55], [-3.51, -2.81, 35.48], [-5.54, -4.58, 33.74], [-7.02, -5.86, 33.65], [-4.51, -1.63, 32.93], [-5.88, -2.82, 33.11], [-7.85, 3.59, 52.4], [-6.49, 4.77, 52.61], [-5.0, 4.03, 51.85], [-3.53, 5.3, 51.76], [-5.53, 3.57, 50.02], [-6.98, 2.31, 49.94], [-4.47, 6.52, 49.11], [-6.0, 5.2, 49.09], [-8.0, 3.46, 47.26], [-6.48, 4.78, 47.24], [-4.98, 4.05, 46.36], [-3.51, 5.31, 46.31], [-5.52, 3.57, 44.61], [-6.99, 2.31, 44.57], [-4.47, 6.52, 43.68], [-5.98, 5.21, 43.66], [-8.0, 3.46, 41.84], [-6.48, 4.78, 41.82], [-4.98, 4.05, 40.93], [-3.51, 5.31, 40.89], [-5.52, 3.57, 39.18], [-6.99, 2.31, 39.14], [-4.47, 6.52, 38.26], [-5.98, 5.21, 38.23], [-8.01, 3.46, 36.41], [-6.48, 4.77, 36.39], [-4.98, 4.05, 35.55], [-3.52, 5.31, 35.47], [-5.55, 3.55, 33.73], [-7.04, 2.28, 33.66], [-4.5, 6.5, 32.88], [-5.86, 5.31, 33.07], [-5.84, 1.27, 52.4], [-4.48, 2.45, 52.61], [-2.98, 1.71, 51.85], [-1.51, 2.98, 51.76], [-3.52, 1.25, 50.02], [-4.97, -0.01, 49.94], [-2.46, 4.19, 49.11], [-3.99, 2.87, 49.09], [-5.99, 1.14, 47.26], [-4.47, 2.46, 47.24], [-2.97, 1.73, 46.36], [-1.5, 2.99, 46.31], [-3.51, 1.25, 44.61], [-4.98, -0.02, 44.57], [-2.46, 4.2, 43.68], [-3.97, 2.88, 43.66], [-5.99, 1.14, 41.84], [-4.47, 2.46, 41.82], [-2.97, 1.73, 40.93], [-1.5, 2.99, 40.89], [-3.51, 1.25, 39.18], [-4.98, -0.02, 39.14], [-2.46, 4.2, 38.26], [-3.97, 2.88, 38.23], [-6.0, 1.14, 36.41], [-4.47, 2.45, 36.39], [-2.96, 1.72, 35.54], [-1.51, 2.99, 35.49], [-3.53, 1.23, 33.72], [-5.01, -0.04, 33.67], [-2.47, 4.17, 32.9], [-3.85, 3.0, 33.08], [-1.82, 4.75, 52.4], [-8.5, -1.04, 52.61], [-7.01, -1.77, 51.85], [-5.54, -0.5, 51.76], [-7.54, -2.23, 50.02], [-0.95, 3.47, 49.94], [-6.48, 0.71, 49.11], [-8.01, -0.61, 49.09], [-1.96, 4.63, 47.26], [-8.49, -1.02, 47.24], [-6.99, -1.76, 46.36], [-5.52, -0.49, 46.31], [-7.53, -2.23, 44.61], [-0.96, 3.47, 44.57], [-6.48, 0.72, 43.68], [-8.0, -0.6, 43.66], [-1.96, 4.63, 41.84], [-8.49, -1.02, 41.82], [-6.99, -1.76, 40.93], [-5.52, -0.49, 40.89], [-7.53, -2.23, 39.18], [-0.96, 3.47, 39.14], [-6.48, 0.72, 38.26], [-8.0, -0.6, 38.23], [-1.98, 4.62, 36.41], [-8.5, -1.02, 36.39], [-6.98, -1.75, 35.57], [-5.53, -0.49, 35.5], [-7.56, -2.26, 33.78], [-0.98, 3.43, 33.66], [-6.54, 0.67, 32.95], [-7.9, -0.52, 33.09], [-3.83, -1.05, 52.4], [-2.47, 0.13, 52.61], [-0.97, -0.61, 51.85], [-7.55, -6.31, 51.76], [-1.5, -1.07, 50.02], [-2.96, -2.33, 49.94], [-0.45, 1.87, 49.11], [-1.98, 0.55, 49.09], [-3.97, -1.18, 47.26], [-2.46, 0.14, 47.24], [-0.96, -0.6, 46.36], [-7.53, -6.3, 46.31], [-1.5, -1.07, 44.61], [-2.97, -2.34, 44.57], [-0.45, 1.88, 43.68], [-1.96, 0.56, 43.66], [-3.97, -1.18, 41.84], [-2.46, 0.14, 41.82], [-0.96, -0.6, 40.93], [-7.53, -6.3, 40.89], [-1.5, -1.07, 39.18], [-2.97, -2.34, 39.14], [-0.45, 1.88, 38.26], [-1.96, 0.56, 38.23], [-3.98, -1.19, 36.41], [-2.45, 0.13, 36.38], [-0.95, -0.59, 35.51], [-7.54, -6.3, 35.48], [-1.52, -1.08, 33.69], [-2.99, -2.36, 33.64], [-0.45, 1.87, 32.9], [-1.84, 0.68, 32.99], [-3.83, 7.07, 52.4], [-2.47, 8.25, 52.61], [-9.02, 0.55, 51.85], [-7.55, 1.82, 51.76], [-1.5, 7.06, 50.02], [-2.96, 5.8, 49.94], [-8.49, 3.03, 49.11], [-1.98, 8.68, 49.09], [-3.97, 6.95, 47.26], [-2.46, 8.27, 47.24], [-9.0, 0.56, 46.36], [-7.53, 1.83, 46.31], [-1.5, 7.05, 44.61], [-2.97, 5.79, 44.57], [-8.49, 3.04, 43.68], [-1.96, 8.69, 43.66], [-3.97, 6.95, 41.84], [-2.46, 8.27, 41.82], [-9.0, 0.56, 40.93], [-7.53, 1.83, 40.89], [-1.5, 7.05, 39.18], [-2.97, 5.79, 39.14], [-8.49, 3.04, 38.26], [-1.96, 8.69, 38.23], [-3.98, 6.94, 36.41], [-2.46, 8.26, 36.38], [-9.0, 0.58, 35.54], [-7.54, 1.83, 35.49], [-1.54, 7.04, 33.73], [-3.0, 5.77, 33.64], [-8.52, 3.0, 32.89], [-1.86, 8.77, 32.96]], "largest_force_eV_per_A": 0.023}, "run_times": ["structure search with the learned potential PET-MAD and D3 (276 atoms): 457 s on 16 vCPUs (AMD EPYC).", "r²SCAN+rVV10 potentials and edges of a bulk crystal in our DFT code, 2 runs (4 to 8 atoms): 5 to 8 s each on 16 vCPUs (AMD EPYC, Intel Xeon).", "HSE06 band edges of a bulk crystal in our DFT code, 2 runs (4 to 8 atoms): 7 to 13 s each on 16 vCPUs (AMD EPYC).", "r²SCAN+rVV10 relaxation of a slab in our DFT code, 3 runs (84 to 276 atoms): 74 to 920 s each on 16 vCPUs (Intel Xeon).", "r²SCAN+rVV10 single point of a slab in our DFT code, 3 runs (84 to 276 atoms): 44 to 448 s each on 16 vCPUs (AMD EPYC, Intel Xeon)."]}